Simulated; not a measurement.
{"series": "Adsorption of chlorinating gases on fluorinated wurtzite ZnO(10-10), with 11.9 F per nm²", "what_changes": "the gas", "about": "These values are gathered from the members' own records, and the series may have further members that aren't given here. A pair of members is compared in the methods that have both. The methods disagree on it if two put it in opposite orders, each by more than any stated margin, and it's otherwise too close to tell if one is within that margin. Signs are counted likewise. A percentage is null where the mean size is within the margin. Agreement between methods doesn't show that they're right.", "quantities": [{"quantity": "adsorption energy, in eV", "methods_and_checks": ["Plane-wave PAW DFT, with one adsorbate in a periodic slab's cell. A learned potential proposed the poses, r²SCAN+rVV10 relaxed the best, and the other functionals took its lowest structure, which they relaxed again on metals and left as it was elsewhere, so another form may be lower in them. Each value is for the lowest structure found in which the adsorbate stays whole, counted from the clean slab and the free adsorbate, and is negative for binding. A member that reacted in every start, or in effect in its lowest structure, is missing. Reactions weren't searched for and no barrier was calculated, so a member with no remark on a lower product may be only metastable too. Members can also differ in their cell, as each one's coverage shows, and unlike surfaces in their slab's thickness and in how fully they're ended."], "members": [{"member": "HCl", "note": "0.7 per nm²; hydrogen-bonded; counted from a metastable form of the clean slab; the search also met a lower product of a reaction, at -1.73 eV in r²SCAN+rVV10; its class is unchecked against measurements", "r²SCAN+rVV10": -0.46, "rev-vdW-DF2": -0.3, "RPBE-D3": -0.24, "HSE06-D3": -0.35, "ωB97M-V": -0.38}, {"member": "Cl2", "note": "0.7 per nm²; Cl partly bonded to the surface's Zn at 2.83 Å; counted from a metastable form of the clean slab; its class is unchecked against measurements", "r²SCAN+rVV10": -0.45, "rev-vdW-DF2": -0.27, "RPBE-D3": -0.15, "HSE06-D3": -0.31, "ωB97M-V": -0.35}, {"member": "BCl3", "note": "0.7 per nm²; B bonded to the surface's F at 1.40 Å, with 1 Zn–F bond of the slab opened; counted from a metastable form of the clean slab; the search also met a lower product of a reaction, at -2.02 eV in r²SCAN+rVV10; its class is unchecked against measurements", "r²SCAN+rVV10": -1.12, "rev-vdW-DF2": -0.81, "RPBE-D3": -0.58, "HSE06-D3": -1.05, "ωB97M-V": -1.05}], "agreement": {"margin": 0.05, "all methods": {"on_each_member's_sign": {"agree": 3, "disagree": 0}, "on_each_pair's_order": {"agree": 2, "disagree": 0, "too_close_to_tell": 1}}, "rev-vdW-DF2 against r²SCAN+rVV10": {"on_each_member's_sign": {"agree": 3, "disagree": 0}, "on_each_pair's_order": {"agree": 2, "disagree": 0, "too_close_to_tell": 1}, "mean_difference": 0.217, "mean_absolute_difference_as_percent_of_the_mean_size": 32.0, "mean_absolute_difference_in_changes_between_members_as_percent_of_their_mean_size": 22.4}, "RPBE-D3 against r²SCAN+rVV10": {"on_each_member's_sign": {"agree": 3, "disagree": 0}, "on_each_pair's_order": {"agree": 2, "disagree": 0, "too_close_to_tell": 1}, "mean_difference": 0.353, "mean_absolute_difference_as_percent_of_the_mean_size": 52.2, "mean_absolute_difference_in_changes_between_members_as_percent_of_their_mean_size": 47.8}, "HSE06-D3 against r²SCAN+rVV10": {"on_each_member's_sign": {"agree": 3, "disagree": 0}, "on_each_pair's_order": {"agree": 2, "disagree": 0, "too_close_to_tell": 1}, "mean_difference": 0.107, "mean_absolute_difference_as_percent_of_the_mean_size": 15.8, "mean_absolute_difference_in_changes_between_members_as_percent_of_their_mean_size": 10.4}, "ωB97M-V against r²SCAN+rVV10": {"on_each_member's_sign": {"agree": 3, "disagree": 0}, "on_each_pair's_order": {"agree": 2, "disagree": 0, "too_close_to_tell": 1}, "mean_difference": 0.0833, "mean_absolute_difference_as_percent_of_the_mean_size": 12.3, "mean_absolute_difference_in_changes_between_members_as_percent_of_their_mean_size": 4.5}}}]}